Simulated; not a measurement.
{"formula": "La10Si17", "space_group": "Imm2", "property": "plasma frequency and Fermi velocity", "method": {"name": "r²SCAN", "program": "The DFT code and BoltzTraP2 26.3.1", "known_error": "In our tests on 28 metals, its plasma frequencies missed the measured ones by 13% in the median and were mostly too high, most of all in the magnets Fe and FeSn, at 1.7 and 2.6 times the measured."}, "notes": ["BoltzTraP2 interpolated the bands from 408 irreducible k-points. The sums over the Fermi surface are at 300 K, without spin–orbit coupling. The plasma frequency is Drude's, unscreened. All electrons are taken to have one mean free path λ, which isn't calculated. Correlations that make electrons heavier are left out."], "values": {"plasma_frequency_eV": 1.83, "rms_fermi_velocity_1e5_m_per_s": 3.02, "resistivity_times_mean_free_path_1e-16_ohm_m2": 48.3, "lowest_plasma_frequency_eV": 1.25, "highest_plasma_frequency_eV": 2.29, "resistivity_times_mean_free_path_along_best_axis_1e-16_ohm_m2": 33.0, "resistivity_times_mean_free_path_along_worst_axis_1e-16_ohm_m2": 80.9}, "structure": {"cell": {"a": 8.805, "b": 20.317, "c": 7.038}, "sites": [["La", "4c", 0.2474, 0, 0], ["La", "8e", 0.2488, 0.4004, 0.0012], ["La", "8e", 0.2492, 0.2997, 0.5007], ["Si", "2a", 0, 0, 0.3247], ["Si", "2a", 0, 0, 0.6684], ["Si", "2b", 0, 0.5, 0.1563], ["Si", "4d", 0, 0.1012, 0.8403], ["Si", "4d", 0, 0.1076, 0.1767], ["Si", "4d", 0, 0.198, 0.653], ["Si", "4d", 0, 0.297, 0.1767], ["Si", "4d", 0, 0.2996, 0.8338], ["Si", "4d", 0, 0.3999, 0.3353], ["Si", "4d", 0, 0.4041, 0.6724]], "relaxed_in": "r²SCAN", "starting_structure": "a guess, made by putting other elements into another crystal's structure, and relaxing or resizing it with learned potentials"}, "ground_state": {"method": "r²SCAN", "program": "dft", "energy_above_hull_meV_per_atom": 2, "magnetic_order": "none"}, "notes_on_the_results": {"notes": ["The plasma frequency is 2.29 eV along c, 1.82 along b and 1.25 along a, with a root mean square of 1.83. On their own k-mesh, these sums have 0.33 states per eV and atom at the Fermi level.", "The resistivity times λ is 33.0 × 10⁻¹⁶ Ω m² along c, 51.6 along b and 80.9 along a, with a harmonic mean of 48.3."]}, "run_times": {"this_property": ["r²SCAN single point with band energies, 7 runs (27 atoms, 72 k-points): from 29 s (bands at 30 k-points) to 2.2 min (bands at 320 k-points) on 16 vCPUs (AMD EPYC), summing to 10 min.", "BoltzTraP2, band interpolation and Boltzmann transport, 4 runs (27 atoms, 10 bands): from 2 s (30 irreducible k-points) to 3 s (408 irreducible k-points) on 4 vCPUs (AMD EPYC), summing to 9 s.", "Together these used 2.8 vCPU-hours."]}}